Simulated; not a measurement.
{"formula": "BaCu2F7", "space_group": "C2/c", "property": "band gap", "method": {"name": "HSE06, without phonons or spin–orbit coupling", "program": "The DFT code, with its own PAW data", "known_error": "In our tests on 44 magnetic insulators of 3d metals, HSE06 missed the measured gap, mostly an edge of absorption, by 0.7 eV on average, and was usually too wide."}, "notes": ["HSE06 can hold up moments and open a false gap in a compound of more than divalent copper that is really a metal.", "The remaining notes are on the crystal's structure and ground state.", "Without a U, r²SCAN can turn an insulating oxide or halide with moments into a metal.", "r²SCAN can give a metal moments that are too large, or that the real one lacks, and can choose the wrong order."], "values": {"band_gap_eV": 0.64, "gap_type": null, "least_direct_gap_eV": null}, "structure": {"cell": {"a": 10.549, "b": 9.834, "c": 5.563, "beta": 118.2}, "sites": [["Ba", "4e", 0, 0.186, 0.25], ["Cu", "8f", 0.1881, 0.3912, 0.879], ["F", "4e", 0, 0.6868, 0.25], ["F", "8f", 0.1289, 0.044, 0.0097], ["F", "8f", 0.1294, 0.45, 0.506], ["F", "8f", 0.2485, 0.2174, 0.7735]], "relaxed_in": "r²SCAN", "starting_structure": "a guess, made by putting other elements into another crystal's structure, and relaxing or resizing it with learned potentials"}, "ground_state": {"method": "r²SCAN", "program": "dft", "energy_above_hull_meV_per_atom": 0, "band_gap_eV": 0.0, "magnetic_order": "antiferromagnetic"}, "notes_on_the_results": {"notes": ["The band edges were sought over the whole zone, but the least direct gap wasn't.", "HSE06's state is the lowest that the DFT code found in a search among other orbitals, spin states and valences, in the ground state's cell and magnetic order.", "It lies 1.4 meV per atom below the state that HSE06 reaches without a search, which over the whole zone has no gap, or one under 0.05 eV.", "So the result hangs on a very small difference in energy.", "Atoms of Cu whose moments are alike in size in r²SCAN, at about 1.01 μB, have from 0.95 to 1.20 μB in it.", "Its electrons have less symmetry than the structure, which wasn't relaxed in that state.", "A distortion would probably widen the gap.", "The search can miss a lower state, and doesn't try orders of the charges or orbitals that need a larger cell.", "The gap is from a k-mesh of 24 points, and changes by under 1% on one of 72.", "The structure was relaxed as a metal's, since r²SCAN leaves it no gap."]}, "run_times": {"this_property": ["HSE06 single point (40 atoms, 24 k-points, spin-polarised): 1.9 min on 16 vCPUs (Intel Xeon).", "HSE06 search for a lower state of the electrons (40 atoms, 24 k-points, spin-polarised): 66 min on 16 vCPUs (Intel Xeon).", "HSE06 single point with a search for the band edges (40 atoms, 24 k-points, spin-polarised): 6.0 min on 16 vCPUs (Intel Xeon).", "HSE06 single point with a search for the band edges, on a denser k-mesh (40 atoms, 72 k-points, spin-polarised): 15 min on 16 vCPUs (Intel Xeon).", "HSE06 single point, repeated for the band edges of the state without a search (40 atoms, 24 k-points, spin-polarised): 69 s on 16 vCPUs (Intel Xeon).", "HSE06 single point for the band edges of the state without a search (40 atoms, 24 k-points, spin-polarised): 13 min on 16 vCPUs (Intel Xeon).", "Together these used 28 vCPU-hours."]}}